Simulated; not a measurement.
{"formula": "Zr2VMn3", "space_group": "P6_3/mmc", "property": "plasma frequency and Fermi velocity", "method": {"name": "r²SCAN", "program": "The DFT code and BoltzTraP2 26.3.1", "known_error": "In our tests on 28 metals, its plasma frequencies missed the measured ones by 13% in the median and were mostly too high, most of all in the magnets Fe and FeSn, at 1.7 and 2.6 times the measured."}, "notes": ["BoltzTraP2 interpolated the bands from 231 irreducible k-points. The sums over the Fermi surface are at 300 K, without spin–orbit coupling. The plasma frequency is Drude's, unscreened. All electrons are taken to have one mean free path λ, which isn't calculated. Correlations that make electrons heavier are left out.", "These are the figures of the magnetic order that is given, and can change much with that order.", "The remaining notes are on the crystal's structure and ground state.", "r²SCAN can give a metal moments that are too large, or that the real one lacks, and can choose the wrong order."], "caution": "The crystal's structure or ground state is in some doubt; see the notes after the results.", "values": {"plasma_frequency_eV": 2.74, "rms_fermi_velocity_1e5_m_per_s": 2.7, "resistivity_times_mean_free_path_1e-16_ohm_m2": 20.7, "lowest_plasma_frequency_eV": 2.57, "highest_plasma_frequency_eV": 3.04, "resistivity_times_mean_free_path_along_best_axis_1e-16_ohm_m2": 16.9, "resistivity_times_mean_free_path_along_worst_axis_1e-16_ohm_m2": 23.3, "spin_polarisation_of_current_percent": 73}, "structure": {"cell": {"a": 5.338, "c": 8.052}, "sites": [["Zr", "4f", "1/3", "2/3", 0.0617], ["V", "2a", 0, 0, 0], ["Mn", "6h", 0.8306, 0.6612, 0.25]], "relaxed_in": "r²SCAN", "starting_structure": "a guess, made by putting other elements into another crystal's structure, and relaxing or resizing it with learned potentials"}, "ground_state": {"method": "r²SCAN", "program": "dft", "energy_above_hull_meV_per_atom": 5, "magnetic_order": "ferrimagnetic", "kind_of_order_is_decided_in_this_method": false}, "notes_on_the_results": {"notes": ["The plasma frequency is 2.57 eV in the ab plane and 3.04 along c, with a root mean square of 2.74.", "The resistivity times λ is 23.3 × 10⁻¹⁶ Ω m² in the ab plane and 16.9 along c, with a harmonic mean of 20.7.", "The mean plasma frequency is 2.54 eV for the majority spin and 1.01 eV for the minority spin, which add in squares. In these sums the two spins have 0.42 and 0.23 states per eV and atom, with root-mean-square velocities of 3.13 and 1.67 × 10⁵ m/s. With one relaxation time, the current's spin polarisation is 73%, in favour of the majority spin.", "The remaining notes are on the crystal's structure and ground state.", "The magnetic order is undecided, since the lowest states are too close to rank with confidence."]}, "run_times": {"this_property": ["r²SCAN single point with band energies, 5 runs (12 atoms, 600 k-points, spin-polarised): from 18 s (bands at 48 k-points) to 43 s (bands at 320 k-points) on 16 vCPUs (AMD EPYC), summing to 2.4 min.", "BoltzTraP2, band interpolation and Boltzmann transport, 3 runs (12 atoms): from 4 s (17 bands, 48 irreducible k-points) to 7 s (18 bands, 231 irreducible k-points) on 4 vCPUs (AMD EPYC), summing to 16 s.", "Together these used 39 vCPU-minutes."]}}